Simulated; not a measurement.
{"formula": "CmSb5O12", "space_group": "R-3m", "property": "effective masses", "method": {"name": "r²SCAN without spin–orbit coupling or phonons, as the bare bands' conductivity masses, averaged over each edge's carriers at 300 K", "program": "The DFT code and BoltzTraP2 26.3.1"}, "notes": ["A carrier's mass is the harmonic mean over directions.", "The distance to the next band is the least at one k-point, among the states within 0.1 eV of the edge.", "A density-of-states mass is that of one band with both spins which would hold as many carriers.", "The moments are held in their order, which a real crystal may have lost at 300 K. Another order, even of nearly the same energy, can halve or double a heavy mass.", "In reality an actinide's 5f bands are much changed by spin–orbit coupling and by correlation, which are left out, so the figures for any edge that is made of them are only a rough guide.", "Coordinates of k are in the reciprocal axes of the conventional cell.", "The remaining notes are on the crystal's structure and ground state.", "Nearly all the compounds of Cm from which the hull is built are copies of like elements' compounds, so a missing competing phase is likelier than usual.", "The gap in r²SCAN is typically 20 to 30% too narrow, by our tests.", "With spin–orbit coupling a gap in r²SCAN is usually too narrow, so it needn't be nearer the real one than the gap without.", "r²SCAN can choose the wrong magnetic order, or give one to a crystal that really has none."], "caution": "Some of these results are doubtful; see the notes after them.", "structure": {"cell": {"a": 7.291, "c": 16.285}, "sites": [["Cm", "3a", 0, 0, 0], ["Sb", "6c", 0, 0, 0.3505], ["Sb", "9d", 0.5, 0, 0.5], ["O", "18h", 0.1244, 0.8756, 0.1325], ["O", "18h", 0.1321, 0.8679, 0.715]], "relaxed_in": "r²SCAN", "starting_structure": "a guess, made by putting other elements into another crystal's structure, with its cell estimated from like compounds, by learned potentials and a fit to DFT's volumes"}, "values": {"electron_mass_mₑ": 1.6, "electron_masses_by_direction_mₑ": {"in the ab plane": 1.5, "along c": 1.7}, "electron_density_of_states_mass_mₑ": 4.0, "effective_density_of_conduction_states_at_300_K_per_cm3": 2e+20, "conduction_bottom_at": "zone-boundary point k = (0.5, 0, 0.5)", "distance_to_the_next_conduction_band_of_its_spin_eV": 0.45, "distance_to_the_conduction_bottom_of_the_other_spin_eV": 0.02, "hole_mass_mₑ": 4.8, "hole_masses_by_direction_mₑ": {"in the ab plane": 3.6, "along c": 15}, "hole_density_of_states_mass_mₑ": 8.2, "effective_density_of_valence_states_at_300_K_per_cm3": 5.9e+20, "valence_top_at": "zone-boundary point k = (0, 0.5, 1)", "distance_to_the_next_valence_band_of_its_spin_eV": 0.0, "distance_to_the_valence_top_of_the_other_spin_eV": 0.1}, "ground_state": {"method": "r²SCAN", "program": "dft", "energy_above_hull_meV_per_atom": 5, "magnetic_order": "ferromagnetic", "kind_of_order_is_decided_in_this_method": false}, "notes_on_the_results": {"notes": ["The remaining notes are on the crystal's structure and ground state.", "The magnetic order is undecided, since the lowest states are too close to rank with confidence."], "on_the_method": {"known_error": "We have no test on magnets or on bands as narrow as its holes', whose masses depend strongly on the functional, and whose real carriers often hop as small polarons."}}, "run_times": {"this_property": ["r²SCAN single point with band energies, 5 runs (18 atoms, 6×6×6 k-mesh, spin-polarised): from 28 s (bands at 197 k-points) to 1.9 min (bands at 257 k-points) on 16 vCPUs, summing to 4.5 min.", "BoltzTraP2, band interpolation and Boltzmann transport (18 atoms, 9 bands, 446 irreducible k-points): 4 s on 4 vCPUs (AMD EPYC).", "Together these used 73 vCPU-minutes."]}}